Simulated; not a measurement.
{"material": "Fm-3m RbF(100) on R-3m KNdS₂(10-14)", "family": "junctions of semiconductors and insulators", "design": {"substrate": "KNdS2", "film": "RbF", "fit": 1}, "method": "One abrupt interface between two stoichiometric slabs in vacuum, at 0 K, with the film strained to the substrate. Indices are on the axes of each space group's standard setting. Each crystal was relaxed beforehand in r²SCAN+rVV10 in VASP. The learned potential PET-MAD ranked its faces and endings, and with D3 chose the arrangement, and but for magnetic metals and some other magnets set the film's thinning and inner displacements and each slab's far face, which DFT holds as they are. r²SCAN+rVV10 in our DFT code (PAW, 480 eV, dipole correction) relaxed up to 6 Å on each side of the interface, and the same atoms of each slab alone, for up to three pairs of endings. The values are those of the pair with the highest work of separation less the cost of its two cuts, which is the potential's less what the bare slabs gain in DFT. Band edges are those of the unstrained bulk crystals in HSE06, plus any spin–orbit shift from r²SCAN in VASP, lined up by the atoms' potentials in each slab's middle, and followed to the interface along any field there.", "check_against_measurements": {"summary": "The valence offsets were compared with published measurements on 103 pairs, whatever face was measured, and the conduction offsets on 40, many of them derived from measured gaps. They were 0.91 and 0.93 eV off (root mean square). Half of the valence offsets were within 0.38 eV, but 19 missed by over 1 eV, and the worst by 3.9 eV. Sorted afterwards, those with a face that is said to be made neutral by a partly filled plane, or with a warning of a field, did no better than predicting no change, and those with a gap of over 6 eV were about 1.2 eV off. The work and the dipole are unchecked. About a fifth of the library was added after this comparison: most of its magnets, ordered alloys and semimetals, every crystal of over 24 atoms, and those with Pr, Nd or a noble gas.", "properties": {"valence offset": {"bar": "missed, with a mean error in a change of 0.92 eV, against a bar of 0.35 and 1.76 for predicting no change", "least_change_taken_as_resolved": "0.95 eV"}, "conduction offset": {"bar": "missed, with a mean error in a change of 0.70 eV, against a bar of 0.35 and 1.42 for predicting no change", "least_change_taken_as_resolved": "0.95 eV"}}}, "known_limit": "Our DFT code often warns that a k-mesh, which is shifted off Γ, lacks the crystal's symmetry. For 107 bulk crystals with that warning, the HSE06 gaps were within 0.1 eV of VASP's. Its effect on the slabs is untested.", "warnings": ["The 4f electrons of Nd are held in the core, as for a trivalent atom, by pslibrary's PAW files with an added f projector that was set by agreement with VASP.", "In real KNdS₂, 4f levels can lie inside this gap, which may then be narrower, and neither code has them.", "Nothing tests how far the two crystals would react in time, or whether this interface could be grown. Other faces, endings or oxygen contents can give very different values."], "caution": "Some of these results are doubtful; see the notes after them.", "substrate": {"formula": "KNdS2", "space_group": "R-3m", "lattice_lengths_A": [4.172, 4.172, 21.868], "face": "(10-14)", "cells_in_the_ending": 1, "outer_planes_before_relaxing": "KNdS, S at 0.3 Å", "on_the_relaxed_bare_face": "each element's outermost atom lies at a depth of 0.0 Å for K, 0.0 Å for S and 0.3 Å for Nd", "hse06_gap_eV": 3.07, "r2scan_rvv10_gap_without_spin_orbit_coupling_eV": 2.53, "spin_orbit_coupling_included": true, "bare_ionisation_energy_eV": 5.39, "bare_electron_affinity_eV": 2.31}, "film": {"formula": "RbF", "space_group": "Fm-3m", "lattice_lengths_A": [5.588, 5.588, 5.588], "face": "(100)", "cells_in_the_ending": 1, "outer_planes_before_relaxing": "RbF, RbF at 2.8 Å", "on_the_relaxed_bare_face": "each element's outermost atom lies at a depth of 0.0 Å for Rb and 0.1 Å for F", "note": "The lattice lengths are the unstrained crystal's, and the bare levels the strained film's.", "hse06_gap_eV": 7.74, "r2scan_rvv10_gap_without_spin_orbit_coupling_eV": 6.35, "spin_orbit_coupling_included": true, "bare_ionisation_energy_eV": 7.37, "bare_electron_affinity_eV": -0.37}, "fit": "9 cells of RbF(100) on 4 of KNdS₂(10-14), with [01-1] along [4-40-1], in 145.8 Å² and 222 atoms; the film is strained by +4.2% and −0.4% in the plane and −0.5% along its normal", "values": {"valence_offset_eV": -4.13, "conduction_offset_eV": 0.53, "work_of_separation_J_per_m2": 0.33, "shortest_distance_across_A": 2.3, "interface_dipole_eV": -2.15, "alignment": "straddling (type I), with the lower conduction edge in KNdS₂ and the higher valence edge in KNdS₂"}, "standard_errors": {}, "definitions": {"valence_offset_eV": "The film's valence edge less the substrate's.", "conduction_offset_eV": "The film's conduction edge less the substrate's.", "work_of_separation_J_per_m2": "The energy to part the interface into two relaxed slabs, with the film still strained.", "shortest_distance_across_A": "The shortest distance between an atom of the substrate and one of the film.", "interface_dipole_eV": "How far joining raises the film's levels against the substrate's, from where a common vacuum level puts them."}, "search": ["the learned potential PET-MAD, with D3's dispersion, relaxed 32 placings, and has a work of separation of 0.40 J/m² for this one", "KNdS₂ ends, before relaxing and in one cell of its face, in KNdS, S at 0.3 Å", "RbF ends, before relaxing and in one cell of its face, in RbF, RbF at 2.8 Å", "the potential has no spin, and was given La in place of Nd"], "other_endings": [], "bonding": "shortest distance across 2.30 Å (F–Nd, the film's atom first); contacts within 1.17 times their covalent radii and 0.7 Å of both atoms' shortest: F–Nd 2.7 per nm² at 2.30–2.43 Å, Rb–S 6.9 per nm² at 3.33–3.80 Å, Rb–K 2.7 per nm² at 3.35–3.78 Å", "structure": {"cell_A": [[8.344, 8.737, 0.0], [-8.344, 8.737, 0.0], [0.0, 0.0, 50.4]], "symbols": "S K Nd S S K Nd S S K Nd S S K Nd S S K Nd S S K Nd S S K Nd S S K Nd S S K Nd S S K Nd S S K Nd S S K Nd S S K Nd S S K Nd S S K Nd S S K Nd S S K Nd S S K Nd S S K Nd S S K Nd S S K Nd S S K Nd S S K Nd S S K Nd S Rb F Rb F Rb F Rb F Rb F Rb F Rb F Rb F Rb F Rb F Rb F Rb F Rb F Rb F Rb F Rb F Rb F Rb F Rb F Rb F Rb F Rb F Rb F Rb F Rb F Rb F Rb F Rb F Rb F Rb F Rb F Rb F Rb F Rb F Rb F Rb F Rb F Rb F Rb F Rb F Rb F Rb F Rb F Rb F Rb F Rb F Rb F Rb F Rb F Rb F Rb F Rb F Rb F Rb F Rb F Rb F Rb F Rb F Rb F Rb F Rb F Rb F Rb F", "substrate_atoms": 96, "positions_from_the_learned_potential_A": [[-4.17, 9.79, 7.5], [6.26, 7.38, 7.56], [-2.09, 11.63, 7.76], [4.17, 4.92, 7.8], [-2.09, 11.8, 10.57], [-4.17, 9.41, 10.69], [4.17, 5.09, 10.67], [6.25, 7.04, 10.83], [4.17, 5.18, 13.61], [-2.09, 11.5, 13.76], [6.26, 7.13, 13.76], [-4.17, 9.08, 13.92], [6.26, 7.17, 16.62], [4.17, 4.75, 16.78], [-4.17, 9.12, 16.78], [-2.09, 11.07, 16.93], [-4.17, 9.22, 19.7], [6.29, 6.8, 19.86], [-2.09, 11.21, 19.92], [4.17, 4.45, 20.01], [-2.1, 11.32, 22.82], [-4.17, 8.85, 22.98], [4.17, 4.63, 22.95], [-2.05, 15.22, 23.07], [0.0, 1.05, 7.5], [2.09, 7.38, 7.56], [2.09, 2.89, 7.76], [0.0, 4.92, 7.8], [2.09, 3.07, 10.57], [-0.0, 0.68, 10.69], [-0.0, 5.09, 10.67], [2.08, 7.04, 10.83], [0.0, 5.18, 13.61], [2.09, 2.76, 13.76], [2.09, 7.13, 13.76], [0.0, 0.34, 13.92], [2.09, 7.17, 16.62], [0.0, 4.75, 16.78], [0.0, 0.38, 16.78], [2.09, 2.33, 16.93], [0.03, 0.45, 19.66], [2.07, 6.8, 19.86], [2.09, 2.47, 19.92], [-0.01, 4.44, 20.0], [2.1, 2.58, 22.82], [0.04, 0.08, 22.76], [-0.07, 4.59, 22.98], [2.06, 6.49, 23.07], [0.0, 9.79, 7.5], [-6.25, 7.38, 7.56], [2.09, 11.63, 7.76], [0.0, 13.66, 7.8], [2.09, 11.8, 10.57], [-0.0, 9.41, 10.69], [-0.0, 13.82, 10.67], [-6.26, 7.04, 10.83], [-0.0, 13.92, 13.61], [2.09, 11.5, 13.76], [-6.26, 7.13, 13.76], [0.0, 9.08, 13.92], [-6.26, 7.17, 16.62], [-0.0, 13.49, 16.78], [-0.0, 9.12, 16.78], [2.09, 11.07, 16.93], [-0.02, 9.19, 19.67], [-6.2, 6.8, 19.9], [2.07, 11.19, 19.84], [0.01, 13.17, 20.01], [2.03, 11.16, 22.69], [-0.03, 8.82, 22.76], [0.08, 13.32, 22.98], [-6.14, 6.44, 23.09], [4.17, 9.79, 7.5], [-2.08, 7.38, 7.56], [-2.09, 2.89, 7.76], [-4.17, 4.92, 7.8], [-2.09, 3.07, 10.57], [4.17, 9.41, 10.69], [-4.17, 5.09, 10.67], [-2.09, 7.04, 10.83], [-4.17, 5.18, 13.61], [-2.09, 2.76, 13.76], [-2.09, 7.13, 13.76], [4.17, 9.08, 13.92], [-2.09, 7.17, 16.62], [-4.17, 4.75, 16.78], [4.17, 9.12, 16.78], [-2.09, 2.33, 16.93], [4.18, 9.19, 19.63], [-2.13, 6.8, 19.9], [-2.06, 2.45, 19.84], [-4.17, 4.38, 20.01], [-2.02, 2.43, 22.68], [4.18, 8.84, 22.63], [-4.17, 4.37, 22.95], [-2.2, 6.45, 23.08], [4.17, 8.11, 42.9], [1.38, 8.1, 42.85], [1.4, 8.11, 40.11], [1.38, 11.02, 40.14], [-1.4, 8.1, 37.33], [1.39, 8.1, 37.33], [1.39, 8.1, 34.55], [1.39, 5.19, 34.55], [-1.4, 8.1, 31.77], [1.39, 8.1, 31.77], [1.36, 8.14, 29.02], [-1.44, 7.97, 28.86], [-1.33, 8.21, 26.07], [1.44, 8.13, 26.35], [-1.4, 2.28, 42.9], [4.17, 11.02, 42.85], [4.18, 11.03, 40.11], [-4.18, 5.19, 40.14], [1.39, 11.02, 37.33], [4.17, 11.02, 37.33], [4.17, 11.02, 34.55], [4.17, 8.1, 34.55], [1.39, 11.02, 31.77], [4.17, 11.02, 31.77], [4.16, 11.0, 29.04], [1.44, 11.08, 28.91], [1.4, 10.89, 26.06], [4.18, 12.14, 25.14], [1.38, 5.19, 42.9], [-1.4, 5.19, 42.85], [-1.39, 5.2, 40.11], [-1.4, 8.11, 40.14], [-4.18, 5.19, 37.33], [-1.4, 5.19, 37.33], [-1.4, 5.19, 34.55], [-1.4, 2.28, 34.55], [-4.18, 5.19, 31.77], [-1.4, 5.19, 31.77], [-1.37, 5.16, 29.04], [-4.19, 5.15, 28.85], [-4.22, 5.78, 26.21], [-0.64, 4.6, 25.25], [-1.4, 13.93, 42.9], [4.17, 5.19, 42.85], [4.18, 5.2, 40.11], [4.17, 8.11, 40.14], [1.39, 5.19, 37.33], [4.17, 5.19, 37.33], [4.17, 5.19, 34.55], [-4.18, 11.02, 34.55], [1.39, 5.19, 31.77], [4.17, 5.19, 31.77], [4.16, 5.19, 29.11], [1.39, 5.2, 29.01], [1.64, 5.17, 26.32], [4.17, 4.89, 25.39], [-6.96, 8.11, 42.9], [6.95, 8.1, 42.85], [6.96, 8.11, 40.11], [-1.4, 2.28, 40.14], [4.17, 8.1, 37.33], [6.95, 8.1, 37.33], [6.95, 8.1, 34.55], [-1.4, 13.93, 34.55], [4.17, 8.1, 31.77], [6.95, 8.1, 31.77], [6.95, 8.15, 29.02], [4.16, 8.06, 28.74], [4.15, 7.79, 25.9], [6.86, 8.15, 26.34], [-4.18, 11.02, 42.9], [1.38, 2.28, 42.85], [1.4, 2.29, 40.11], [1.38, 5.19, 40.14], [-1.4, 2.28, 37.33], [1.39, 2.28, 37.33], [1.39, 2.28, 34.55], [-6.96, 8.1, 34.55], [-1.4, 2.28, 31.77], [1.39, 2.28, 31.77], [1.35, 2.25, 29.04], [-1.47, 2.35, 28.9], [-1.44, 2.18, 26.05], [1.33, 2.22, 26.42], [1.38, 11.02, 42.9], [-1.4, 11.02, 42.85], [-1.39, 11.03, 40.11], [-1.4, 13.93, 40.14], [-4.18, 11.02, 37.33], [-1.4, 11.02, 37.33], [-1.4, 11.02, 34.55], [-1.4, 8.1, 34.55], [-4.18, 11.02, 31.77], [-1.4, 11.02, 31.77], [-1.37, 10.99, 29.03], [-4.18, 11.15, 28.93], [-4.16, 10.97, 26.09], [-1.36, 10.91, 26.41], [-4.18, 5.19, 42.9], [1.38, 13.93, 42.85], [1.4, 13.94, 40.11], [-6.96, 8.11, 40.14], [-1.4, 13.93, 37.33], [1.39, 13.93, 37.33], [1.39, 13.93, 34.55], [1.39, 11.02, 34.55], [-1.4, 13.93, 31.77], [1.39, 13.93, 31.77], [1.35, 13.9, 29.05], [-1.42, 13.94, 29.0], [-1.65, 13.98, 26.31], [0.63, 13.34, 25.27], [-1.4, 8.11, 42.9], [-4.18, 8.1, 42.85], [-4.17, 8.11, 40.11], [-4.18, 11.02, 40.14], [-6.96, 8.1, 37.33], [-4.18, 8.1, 37.33], [-4.18, 8.1, 34.55], [-4.18, 5.19, 34.55], [-6.96, 8.1, 31.77], [-4.18, 8.1, 31.77], [-4.18, 8.27, 29.0], [-6.93, 7.96, 28.84], [-7.05, 8.26, 26.05], [-4.19, 8.36, 26.2]], "relaxed_positions_A": [[-4.17, 9.79, 7.5], [6.26, 7.38, 7.56], [-2.09, 11.63, 7.76], [4.17, 4.92, 7.8], [-2.09, 11.8, 10.57], [-4.17, 9.41, 10.69], [4.17, 5.09, 10.67], [6.25, 7.04, 10.83], [4.17, 5.18, 13.61], [-2.09, 11.5, 13.76], [6.26, 7.13, 13.76], [-4.17, 9.08, 13.92], [6.26, 7.17, 16.62], [4.17, 4.75, 16.78], [-4.17, 9.12, 16.78], [-2.09, 11.07, 16.93], [-4.16, 9.21, 19.66], [6.29, 6.75, 19.79], [-2.08, 11.15, 19.84], [4.18, 4.37, 19.97], [-2.08, 11.25, 22.76], [-4.16, 8.74, 22.8], [4.19, 4.53, 22.81], [-2.04, 15.11, 23.03], [0.0, 1.05, 7.5], [2.09, 7.38, 7.56], [2.09, 2.89, 7.76], [0.0, 4.92, 7.8], [2.09, 3.07, 10.57], [-0.0, 0.68, 10.69], [-0.0, 5.09, 10.67], [2.08, 7.04, 10.83], [0.0, 5.18, 13.61], [2.09, 2.76, 13.76], [2.09, 7.13, 13.76], [0.0, 0.34, 13.92], [2.09, 7.17, 16.62], [0.0, 4.75, 16.78], [0.0, 0.38, 16.78], [2.09, 2.33, 16.93], [0.04, 0.44, 19.62], [2.07, 6.75, 19.79], [2.1, 2.42, 19.83], [-0.01, 4.35, 19.95], [2.11, 2.5, 22.75], [0.04, -0.01, 22.64], [-0.05, 4.49, 22.82], [2.07, 6.38, 23.01], [0.0, 9.79, 7.5], [-6.25, 7.38, 7.56], [2.09, 11.63, 7.76], [0.0, 13.66, 7.8], [2.09, 11.8, 10.57], [-0.0, 9.41, 10.69], [-0.0, 13.82, 10.67], [-6.26, 7.04, 10.83], [0.0, 13.92, 13.61], [2.09, 11.5, 13.76], [-6.26, 7.13, 13.76], [0.0, 9.08, 13.92], [-6.26, 7.17, 16.62], [0.0, 13.49, 16.78], [0.0, 9.12, 16.78], [2.09, 11.07, 16.93], [-0.02, 9.18, 19.63], [-6.2, 6.75, 19.82], [2.07, 11.13, 19.78], [0.02, 13.09, 19.97], [2.04, 11.1, 22.62], [-0.02, 8.72, 22.66], [0.09, 13.22, 22.85], [-6.13, 6.33, 23.03], [4.17, 9.79, 7.5], [-2.08, 7.38, 7.56], [-2.09, 2.89, 7.76], [-4.17, 4.92, 7.8], [-2.09, 3.07, 10.57], [4.17, 9.41, 10.69], [-4.17, 5.09, 10.67], [-2.09, 7.04, 10.83], [-4.17, 5.18, 13.61], [-2.09, 2.76, 13.76], [-2.09, 7.13, 13.76], [4.17, 9.08, 13.92], [-2.09, 7.17, 16.62], [-4.17, 4.75, 16.78], [4.17, 9.12, 16.78], [-2.09, 2.33, 16.93], [4.18, 9.17, 19.59], [-2.13, 6.75, 19.83], [-2.06, 2.39, 19.77], [-4.16, 4.28, 19.98], [-2.01, 2.35, 22.6], [4.19, 8.76, 22.54], [-4.14, 4.25, 22.82], [-2.2, 6.32, 23.05], [4.14, 8.07, 42.79], [1.36, 8.07, 42.74], [1.37, 8.08, 40.01], [1.36, 10.98, 40.04], [-1.42, 8.07, 37.23], [1.36, 8.07, 37.23], [1.36, 8.07, 34.45], [1.36, 5.16, 34.45], [-1.42, 8.07, 31.66], [1.36, 8.07, 31.66], [1.36, 8.1, 28.9], [-1.43, 7.94, 28.86], [-1.36, 8.12, 25.94], [1.47, 8.05, 26.29], [-1.42, 2.24, 42.79], [4.14, 10.98, 42.74], [4.15, 10.99, 40.01], [-4.2, 5.16, 40.04], [1.36, 10.98, 37.23], [4.14, 10.98, 37.23], [4.14, 10.98, 34.45], [4.14, 8.07, 34.45], [1.36, 10.98, 31.66], [4.14, 10.98, 31.66], [4.15, 10.95, 28.86], [1.44, 11.06, 28.87], [1.37, 10.8, 25.89], [4.24, 12.12, 25.04], [1.36, 5.16, 42.79], [-1.42, 5.15, 42.74], [-1.41, 5.17, 40.01], [-1.42, 8.07, 40.04], [-4.2, 5.16, 37.23], [-1.42, 5.16, 37.23], [-1.42, 5.16, 34.45], [-1.42, 2.24, 34.45], [-4.2, 5.16, 31.66], [-1.42, 5.16, 31.66], [-1.4, 5.14, 28.86], [-4.23, 5.13, 28.8], [-4.61, 5.71, 26.03], [-0.5, 4.44, 25.08], [-1.42, 13.89, 42.79], [4.14, 5.15, 42.74], [4.15, 5.17, 40.01], [4.14, 8.07, 40.04], [1.36, 5.16, 37.23], [4.14, 5.16, 37.23], [4.14, 5.16, 34.45], [-4.2, 10.98, 34.45], [1.36, 5.16, 31.66], [4.14, 5.16, 31.66], [4.14, 5.16, 28.96], [1.38, 5.17, 28.95], [1.68, 5.08, 26.18], [4.18, 4.76, 25.23], [-6.98, 8.07, 42.79], [6.92, 8.07, 42.74], [6.93, 8.08, 40.01], [-1.42, 2.24, 40.04], [4.14, 8.07, 37.23], [6.92, 8.07, 37.23], [6.92, 8.07, 34.45], [-1.42, 13.89, 34.45], [4.14, 8.07, 31.66], [6.92, 8.07, 31.66], [6.93, 8.11, 28.9], [4.15, 8.02, 28.81], [4.16, 7.62, 25.69], [6.82, 8.11, 26.29], [-4.2, 10.98, 42.79], [1.36, 2.24, 42.74], [1.37, 2.25, 40.01], [1.36, 5.16, 40.04], [-1.42, 2.24, 37.23], [1.36, 2.24, 37.23], [1.36, 2.24, 34.45], [-6.98, 8.07, 34.45], [-1.42, 2.24, 31.66], [1.36, 2.24, 31.66], [1.34, 2.22, 28.94], [-1.49, 2.32, 28.88], [-1.49, 2.15, 25.89], [1.36, 2.16, 26.38], [1.36, 10.98, 42.79], [-1.42, 10.98, 42.74], [-1.41, 10.99, 40.01], [-1.42, 13.89, 40.04], [-4.2, 10.98, 37.23], [-1.42, 10.98, 37.23], [-1.42, 10.98, 34.45], [-1.42, 8.07, 34.45], [-4.2, 10.98, 31.66], [-1.42, 10.98, 31.66], [-1.39, 10.93, 28.93], [-4.19, 11.1, 28.9], [-4.18, 10.87, 25.92], [-1.38, 10.81, 26.37], [-4.2, 5.16, 42.79], [1.36, 13.89, 42.74], [1.37, 13.9, 40.01], [-6.98, 8.07, 40.04], [-1.42, 13.89, 37.23], [1.36, 13.89, 37.23], [1.36, 13.89, 34.45], [1.36, 10.98, 34.45], [-1.42, 13.89, 31.66], [1.36, 13.89, 31.66], [1.32, 13.86, 28.91], [-1.44, 13.9, 28.94], [-1.66, 13.81, 26.17], [0.59, 13.21, 25.13], [-1.42, 8.07, 42.79], [-4.2, 8.07, 42.74], [-4.19, 8.08, 40.01], [-4.2, 10.98, 40.04], [-6.98, 8.07, 37.23], [-4.2, 8.07, 37.23], [-4.2, 8.07, 34.45], [-4.2, 5.16, 34.45], [-6.98, 8.07, 31.66], [-4.2, 8.07, 31.66], [-4.19, 8.21, 28.88], [-6.96, 7.93, 28.82], [-7.1, 8.28, 25.92], [-4.2, 8.26, 26.2]], "largest_force_eV_per_A": 0.067}, "notes_on_the_results": {"warnings": ["The joined cell has rearranged, moving an atom of F in RbF by 1.6 Å, and another search could end elsewhere.", "The crystals have begun to react or mix, and the values include that. These atoms have lost at least half of their shortest bonds to their own crystal, and are bonded to the other: 1 F of RbF (from Rb to Nd)."]}, "run_times": ["structure search with the learned potential PET-MAD and D3 (222 atoms): 309 s on 16 vCPUs (AMD EPYC).", "r²SCAN+rVV10 potentials and edges of a bulk crystal in our DFT code, 2 runs (2 to 4 atoms): 7 to 8 s each on 16 vCPUs (AMD EPYC, Intel Xeon).", "HSE06 band edges of a bulk crystal in our DFT code (4 atoms): 13 s on 16 vCPUs (AMD EPYC).", "HSE06 band edges of a bulk crystal in our DFT code (2 atoms): 4 s on 16 vCPUs (AMD EPYC).", "r²SCAN+rVV10 relaxation of a slab in our DFT code, 3 runs (96 to 222 atoms): 47 to 2,618 s each on 16 vCPUs (Intel Xeon).", "r²SCAN+rVV10 single point of a slab in our DFT code, 3 runs (96 to 222 atoms): 53 to 365 s each on 16 vCPUs (Intel Xeon)."]}